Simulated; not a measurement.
{"reaction": "SiF4 + SiH2Cl2 → SiClF3 + SiH2ClF", "what": "Exchange of ligands in the gas: F on Si changes places with Cl on the Si of SiH2Cl2.", "about": "One reaction of two uncharged molecules in the gas. The first is a precursor for atomic layer or chemical vapour deposition, a fragment of one or the product of its earlier exchanges, and the other a co-reactant, etchant, by-product or radical that it may meet. Such reactions run where doses overlap, and are only analogues of those on a surface. The reaction was listed by rule, so the same pair may react faster in another way, and its molecules may never have been made. Each is taken as a monomer, though some, such as BH3 and many of Al's, dimerise. Formulas show which atoms are joined, and no multiple bonds.", "method": {"program": "PySCF 2.15.1, in Gaussian basis sets with density fitting. Elements beyond Kr have scalar-relativistic core potentials, and lighter ones no relativity.", "search": "The learned potential OrbMol-v2 searched each molecule's shapes, conformers and spins. It sought the path from random guesses with the bonds half made, and by drawing the free molecules together, and followed each saddle down on both sides. Isomers of one complex are taken to interconvert freely.", "structures": "The lowest few forms of each molecule and the lowest path's saddles were relaxed in ωB97X-D3(BJ), in def2-TZVP with def2-SVP on C and H. So were that path's intermediates, and the reactants' complex and the deepest one where the potential binds them by over 34 kJ/mol, in one whole spin. That functional also gave the harmonic vibrations (by finite differences), the dipoles, the Mayer bond orders and the Hirshfeld charges, whose free atoms are spherical, spin-restricted Hartree–Fock ones.", "energies": "Single points on those structures in def2-TZVPD, with no counterpoise correction. ωB97M-V is the main method, and each molecule has the spin that is lowest in it. Open shells are unrestricted, and so is a singlet saddle, pair's complex or molecule with a partly filled d shell, where ωB97X-D3(BJ) finds that lower. Those states were tested for stability only in that functional, from which the others start. The d⁰ molecules of Cr, Ru and Os were tested too, unless a doubt says otherwise, but are taken as open shells only where all four functionals prefer that by 8 kJ/mol or more, since exact exchange favours it. Other singlet molecules are restricted and untested. r²SCAN has no exact exchange, and usually puts barriers too low. Spin–orbit coupling is left out, but for the levels of free O, OH and halogen atoms, which are from separate first-order PBE0 runs in our DFT code.", "CCSD(T)": "On restricted Hartree–Fock orbitals with a frozen core, in def2-TZVPP, plus MP2's change on going to def2-QZVPP. It isn't extrapolated to a complete basis. Transition metals' outer s and p shells, and the d shells of Ga to Br and In to I, are correlated in these valence bases with no counterpoise correction, which overbinds their saddles and complexes (by up to 26 kJ/mol, or 39%, in a few tests in MP2).", "thermal_terms": "Ideal gases at 1 bar, of rigid rotors with unscaled harmonic vibrations, each in one conformer. The entropy of modes under about 100 cm⁻¹ is damped by Grimme's formula. All the methods share these terms.", "rates": "Transition-state theory from the free reactants over each saddle, with Eckart's tunnelling. That is in series with their meeting, as hard spheres 5 Å across, and with the products' parting, by detailed balance with such a meeting (or for a single product, with its falling apart at kT/h). They're forward rates, in the limit of high pressure, with any complex in a steady state. An error of 10 kJ/mol changes one eightfold at 300 °C. The shared entropies' error can be tenfold too, and isn't in the spread."}, "known_errors": ["Against measurements on small molecules, ωB97M-V missed three of our five marks. Its reaction enthalpies are off by 7 kJ/mol on average (8%) in 27 cases with no transition metal, which passed, and by 20 (24%) in 14 with one, which missed. Its 16 rates of abstraction are off threefold on average, which passed. Its 12 other rates are off twentyfold, and their changes between like cases by 106%, which missed. The worst are its only two of transition metals: Ti(NMe2)4 with NH3 is ten million times too slow, for no known reason, and Fe(CO)4 with H2, which changes spin, 20,000 times too fast. Its 20 activation energies are off by 7 kJ/mol (42%), which missed. In that order CCSD(T), which lacks that Ti case, is off by 6%, 16%, elevenfold, eightfold and 21%. Four more cases have no calculated rate. Nearly all the rates are of silanes and germanes, and none is of Mo, W, Ru, Rh or Ir, nor of an exchange between centres, a silylation, an addition to an oxo or a transfer of O.", "In 47 random cases with a rate, most of them small, a separate search from other random starts gave one over ten times higher in 1 (2%), by 300,000 times, and over ten times lower in 2.", "DFT refines only the potential's lowest saddle for a stage, unless that fails. "], "molecules": {"SiF4": {"spin": "singlet", "reacting_bonds": ["Si–F 1.57 Å, order 1.20"], "charges_e": ["Si +0.69"], "dipole_D": 0.0, "symmetry_number": 12}, "SiH2Cl2": {"spin": "singlet", "reacting_bonds": ["Si–Cl 2.04 Å, order 1.18"], "charges_e": ["Si +0.35"], "dipole_D": 1.23, "symmetry_number": 2}, "SiClF3": {"spin": "singlet", "reacting_bonds": ["Si–Cl 2.00 Å, order 1.28"], "charges_e": ["Si +0.59"], "dipole_D": 0.63, "symmetry_number": 3}, "SiH2ClF": {"spin": "singlet", "reacting_bonds": ["Si–F 1.59 Å, order 1.11"], "charges_e": ["Si +0.44"], "dipole_D": 1.38, "symmetry_number": 1}}, "reaction_enthalpy_at_298_K_kJ_mol": {"ωB97M-V": 9.0, "PW6B95-D3(BJ)": 10.7, "PBE0-D3(BJ)": 11.8, "r²SCAN-D4": 10.2, "CCSD(T)": 12.6, "range": "3.6 kJ/mol, 33% of their mean size", "signs": "agree"}, "of_which_zero_point_kJ_mol": -0.4, "reaction_entropy_at_298_K_J_mol_K": 17.4, "ωB97M-V_reaction_free_energy_at_1_bar_kJ_mol": {"100 °C": 2.5, "200 °C": 0.8, "300 °C": -1.0, "400 °C": -2.7}, "paths": [{"whole_spin": "singlet", "tries": 192, "path": "The lowest found. A lower one may exist.", "stages": [{"saddle_between": "the reactants' complex and the products' complex, by descents in DFT", "imaginary_mode_cm-1": "184i", "enthalpy_over_the_free_reactants_at_298_K_kJ_mol": {"ωB97M-V": 146.8, "PW6B95-D3(BJ)": 144.1, "PBE0-D3(BJ)": 148.5, "r²SCAN-D4": 146.4, "CCSD(T)": 167.6, "range": "23.5 kJ/mol, 16% of their mean size", "signs": "agree"}, "of_which_zero_point_kJ_mol": 2.4, "entropy_at_298_K_J_mol_K": -154.9, "parting": ["Si–F 1.90 Å, order 0.55", "Si–Cl 2.37 Å, order 0.58"], "forming": ["Si–Cl 2.15 Å, order 0.87", "Si–F 1.82 Å, order 0.61"], "charge_on_the_first_reactants_atoms_e": -0.15, "structure_Å": "F 0.00 0.00 0.00; Si -0.78 -0.48 1.29; F -2.36 0.07 0.37; F -1.43 -1.91 1.30; F 0.44 -0.72 2.29; Cl -1.59 1.05 2.56; Si -3.22 1.57 0.92; H -4.47 0.89 0.51; H -2.48 2.44 0.00; Cl -4.04 2.88 2.31"}]}], "rates": {"°C": [100, 200, 300, 400], "log10_rate_constant_cm3_per_molecule_and_s": {"ωB97M-V": [-35.1, -30.7, -27.7, -25.6], "PW6B95-D3(BJ)": [-34.7, -30.4, -27.5, -25.4], "PBE0-D3(BJ)": [-35.4, -30.8, -27.9, -25.7], "r²SCAN-D4": [-35.1, -30.6, -27.7, -25.6], "CCSD(T)": [-38.0, -33.0, -29.6, -27.2], "range": [3.3, 2.6, 2.1, 1.8]}, "ωB97M-V_log10_chance_per_collision": [-25.6, -21.2, -18.3, -16.2], "ωB97M-V_limited_at_300_°C_by": "a saddle", "ωB97M-V_tunnelling_factor_at_the_highest_saddle": [1.0, 1.0, 1.0, 1.0]}, "run_times": ["search over shapes, conformers and spins, with the learned potential OrbMol-v2, 4 runs (5 atoms): 13 to 23 s each on 4 vCPUs (AMD EPYC, Intel Xeon).", "ωB97X-D3(BJ) relaxations and vibrations, and single points in four functionals, in PySCF, 2 runs (5 atoms): 58 to 79 s each on 8 vCPUs (AMD EPYC).", "ωB97X-D3(BJ) relaxations and vibrations, and single points in four functionals, in PySCF, 2 runs (5 atoms): 51 to 66 s each on 4 vCPUs (AMD EPYC).", "search for a reaction's path, with the learned potential OrbMol-v2, 2 runs (10 atoms): 117 to 400 s each on 16 vCPUs (AMD EPYC, Intel Xeon).", "ωB97X-D3(BJ) saddle search and vibrations, and single points in four functionals, in PySCF (10 atoms): 2,318 s on 8 vCPUs (Intel Xeon).", "CCSD(T) in a triple-zeta basis, and MP2 in that and a quadruple-zeta one, in PySCF (10 atoms): 1,693 s on 16 vCPUs (Intel Xeon).", "CCSD(T) in a triple-zeta basis, and MP2 in that and a quadruple-zeta one, in PySCF, 2 runs (5 atoms): 86 to 111 s each on 8 vCPUs (AMD EPYC).", "CCSD(T) in a triple-zeta basis, and MP2 in that and a quadruple-zeta one, in PySCF, 2 runs (5 atoms): 50 to 63 s each on 4 vCPUs (AMD EPYC)."]}